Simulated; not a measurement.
{"series": "Competing phases: perovskite BaTiO₃ with 6 Ca for Ba and 6 M for Ti in 8 formula units, with its cations in a quasi-random order, stress-free", "what_changes": "M", "about": "These values are gathered from the members' own records, and the series may have further members that aren't given here. A pair of members is compared in the methods that have both. The methods disagree on it if two put it in opposite orders, each by more than any stated margin, and it's otherwise too close to tell if one is within that margin. Signs are counted likewise. A percentage is null where the mean size is within the margin. Agreement between methods doesn't show that they're right.", "quantities": [{"quantity": "its energy over the compounds into which it could split, in meV per formula unit", "methods_and_checks": ["DFT in VASP at 0 K, in small ordered cells, from structures that the learned potential PET-MAD proposed. Each functional has its own relaxations, but for HSE06, which is on the r²SCAN+rVV10 structures. For such cells it has no check against measurements. A doped cell is one arrangement in one shape of cell, either of which can decide the sign of a change."], "members": [{"member": "Hf", "note": "As the cell repeats, its remaining Ba and Ti atoms form endless rows of sites under 4 Å apart. ", "r²SCAN+rVV10": 143.9, "PBEsol": 135.4, "LDA": 151.7, "HSE06": 128.0}, {"member": "Zr", "note": "As the cell repeats, its remaining Ba and Ti atoms form endless rows of sites under 4 Å apart. ", "r²SCAN+rVV10": 140.0, "PBEsol": 129.7, "LDA": 147.1, "HSE06": 122.0}], "agreement": {"margin": 1.5, "all methods": {"on_each_member's_sign": {"agree": 2, "disagree": 0}, "on_each_pair's_order": {"agree": 1, "disagree": 0}}, "PBEsol against r²SCAN+rVV10": {"on_each_member's_sign": {"agree": 2, "disagree": 0}, "on_each_pair's_order": {"agree": 1, "disagree": 0}, "mean_difference": -9.4, "mean_absolute_difference_as_percent_of_the_mean_size": 6.6, "mean_absolute_difference_in_changes_between_members_as_percent_of_their_mean_size": 46.2}, "LDA against r²SCAN+rVV10": {"on_each_member's_sign": {"agree": 2, "disagree": 0}, "on_each_pair's_order": {"agree": 1, "disagree": 0}, "mean_difference": 7.45, "mean_absolute_difference_as_percent_of_the_mean_size": 5.2, "mean_absolute_difference_in_changes_between_members_as_percent_of_their_mean_size": 17.9}, "HSE06 against r²SCAN+rVV10": {"on_each_member's_sign": {"agree": 2, "disagree": 0}, "on_each_pair's_order": {"agree": 1, "disagree": 0}, "mean_difference": -17.0, "mean_absolute_difference_as_percent_of_the_mean_size": 11.9, "mean_absolute_difference_in_changes_between_members_as_percent_of_their_mean_size": 53.8}}}]}